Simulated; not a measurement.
{"series": "The ideal strength of diamond-cubic crystals in uniaxial strain normal to (1 1 0)", "what_changes": "the crystal", "about": "These values are gathered from the members' own records, and the series may have further members that aren't given here. A pair of members is compared in the methods that have both. The methods disagree on it if two put it in opposite orders, each by more than any stated margin, and it's otherwise too close to tell if one is within that margin. Signs are counted likewise. A percentage is null where the mean size is within the margin. Agreement between methods doesn't show that they're right.", "quantities": [{"quantity": "the peak stress, in GPa", "methods_and_checks": ["The ideal strength is the first peak of the true stress against the engineering strain, along a path that keeps the cell's periodicity and the symmetry that the load leaves. It is an upper bound for a crystal with no defects, and real ones usually fail far below it. Each functional followed its own path in VASP 6.6.1 (a patched build), but any value of HSE06's is an estimate from a single point. Values of this sort haven't been checked against measurements."], "members": [{"member": "diamond-cubic C", "note": "In r²SCAN the path becomes unstable at very roughly 19.2% strain and 115.0 GPa, which is 97% of its highest stress, by a long elastic wave that runs along about (1, 0, 0) in x, y and z and moves the atoms along (0, 0, 1). The tests place it only between 113.4 and 117.5 GPa. Beyond that the crystal would leave this path. It may fail there, or turn into a less symmetric form that carries more, which wasn't followed.", "r2SCAN": 118.7, "PBEsol": 119.1, "RPBE": 108.9, "HSE06": 131.0}, {"member": "diamond-cubic Si", "note": "HSE06's estimate is rough, since on its coarser k-mesh the same estimate of r²SCAN's own stress is 7% off.", "r2SCAN": 23.2, "PBEsol": 22.0, "RPBE": 20.2, "HSE06": 25.2}, {"member": "diamond-cubic Ge", "r2SCAN": 15.5, "PBEsol": 14.8, "RPBE": 11.9, "HSE06": 15.8}], "agreement": {"margin": 0.2, "all methods": {"on_each_member's_sign": {"agree": 3, "disagree": 0}, "on_each_pair's_order": {"agree": 3, "disagree": 0}}, "PBEsol against r2SCAN": {"on_each_member's_sign": {"agree": 3, "disagree": 0}, "on_each_pair's_order": {"agree": 3, "disagree": 0}, "mean_difference": -0.5, "mean_absolute_difference_as_percent_of_the_mean_size": 1.5, "mean_absolute_difference_in_changes_between_members_as_percent_of_their_mean_size": 1.6}, "RPBE against r2SCAN": {"on_each_member's_sign": {"agree": 3, "disagree": 0}, "on_each_pair's_order": {"agree": 3, "disagree": 0}, "mean_difference": -5.47, "mean_absolute_difference_as_percent_of_the_mean_size": 10.4, "mean_absolute_difference_in_changes_between_members_as_percent_of_their_mean_size": 6.6}, "HSE06 against r2SCAN": {"on_each_member's_sign": {"agree": 3, "disagree": 0}, "on_each_pair's_order": {"agree": 3, "disagree": 0}, "mean_difference": 4.87, "mean_absolute_difference_as_percent_of_the_mean_size": 9.3, "mean_absolute_difference_in_changes_between_members_as_percent_of_their_mean_size": 11.6}}}, {"quantity": "the strain at the peak, in per cent", "methods_and_checks": ["The ideal strength is the first peak of the true stress against the engineering strain, along a path that keeps the cell's periodicity and the symmetry that the load leaves. It is an upper bound for a crystal with no defects, and real ones usually fail far below it. Each functional followed its own path in VASP 6.6.1 (a patched build), but any value of HSE06's is an estimate from a single point. Values of this sort haven't been checked against measurements."], "members": [{"member": "diamond-cubic C", "note": "In r²SCAN the path becomes unstable at very roughly 19.2% strain and 115.0 GPa, which is 97% of its highest stress, by a long elastic wave that runs along about (1, 0, 0) in x, y and z and moves the atoms along (0, 0, 1). The tests place it only between 113.4 and 117.5 GPa. Beyond that the crystal would leave this path. It may fail there, or turn into a less symmetric form that carries more, which wasn't followed.", "r2SCAN": 24.0, "PBEsol": 24.0, "RPBE": 24.0}, {"member": "diamond-cubic Si", "note": "HSE06's estimate is rough, since on its coarser k-mesh the same estimate of r²SCAN's own stress is 7% off.", "r2SCAN": 27.0, "PBEsol": 27.0, "RPBE": 24.0}, {"member": "diamond-cubic Ge", "r2SCAN": 24.0, "PBEsol": 27.0, "RPBE": 24.0}], "agreement": {"margin": 2.0, "all methods": {"on_each_member's_sign": {"agree": 3, "disagree": 0}, "on_each_pair's_order": {"agree": 0, "disagree": 0, "too_close_to_tell": 3}}, "PBEsol against r2SCAN": {"on_each_member's_sign": {"agree": 3, "disagree": 0}, "on_each_pair's_order": {"agree": 1, "disagree": 0, "too_close_to_tell": 2}, "mean_difference": 1.0, "mean_absolute_difference_as_percent_of_the_mean_size": 4.0, "mean_absolute_difference_in_changes_between_members_as_percent_of_their_mean_size": null}, "RPBE against r2SCAN": {"on_each_member's_sign": {"agree": 3, "disagree": 0}, "on_each_pair's_order": {"agree": 0, "disagree": 0, "too_close_to_tell": 3}, "mean_difference": -1.0, "mean_absolute_difference_as_percent_of_the_mean_size": 4.0, "mean_absolute_difference_in_changes_between_members_as_percent_of_their_mean_size": null}}}]}